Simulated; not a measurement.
{"material": "P6₃mc AlN(10-10) on P2/c ZnWO₄(010)", "family": "junctions of semiconductors and insulators", "design": {"substrate": "ZnWO4", "film": "AlN", "fit": 1}, "method": "One abrupt interface between two stoichiometric slabs in vacuum, at 0 K, with the film strained to the substrate. Each crystal was relaxed beforehand in r²SCAN+rVV10 in VASP. The learned potential PET-MAD ranked its faces and endings, and with D3 chose the arrangement, and but for a ferromagnet set the film's thinning and inner displacements and each slab's far face, which DFT holds as they are. r²SCAN+rVV10 in our DFT code (PAW, 480 eV, dipole correction) relaxed up to 6 Å on each side of the interface, and the same atoms of each slab alone, for up to three pairs of endings. The values are those of the pair with the highest work of separation less what its two cuts cost in the potential. Band edges are those of the unstrained bulk crystals in HSE06, plus any spin–orbit shift from r²SCAN in VASP, lined up by the atoms' potentials in each slab's middle, and followed to the interface along any field there.", "check_against_measurements": {"summary": "The valence offsets were compared with published measurements on 103 pairs, whatever face was measured, and the conduction offsets on 40, many of them derived from measured gaps. They were 0.91 and 0.93 eV off (root mean square). Half of the valence offsets were within 0.38 eV, but 19 missed by over 1 eV, and the worst by 3.9 eV. Sorted afterwards, those with a face that is said to be made neutral by a partly filled plane, or with a warning of a field, did no better than predicting no change, and those with a gap of over 6 eV were about 1.2 eV off. The work and the dipole are unchecked. About a fifth of the library was added after this comparison: most of its magnets, ordered alloys and semimetals, every crystal of over 24 atoms, and those with Pr, Nd or a noble gas.", "properties": {"valence offset": {"bar": "missed, with a mean error in a change of 0.92 eV, against a bar of 0.35 and 1.76 for predicting no change", "least_change_taken_as_resolved": "0.95 eV"}, "conduction offset": {"bar": "missed, with a mean error in a change of 0.70 eV, against a bar of 0.35 and 1.42 for predicting no change", "least_change_taken_as_resolved": "0.95 eV"}}}, "warnings": ["Nothing tests whether the two crystals would react, or whether this interface could be grown. Other faces, endings or oxygen contents can give very different values."], "caution": "Some of these results are doubtful; see the notes after them.", "substrate": {"formula": "ZnWO4", "space_group": "P2/c", "lattice_lengths_A": [4.661, 5.689, 4.908], "face": "(010)", "cells_in_the_ending": 1, "outer_planes_before_relaxing": "O₂, Zn at 0.3 Å, W at 1.1 Å, O₂ at 1.6 Å", "hse06_gap_eV": 4.35, "spin_orbit_coupling_included": true, "bare_ionisation_energy_eV": 8.18, "bare_electron_affinity_eV": 3.83}, "film": {"formula": "AlN", "space_group": "P6_3mc", "lattice_lengths_A": [3.102, 3.102, 4.972], "face": "(10-10)", "cells_in_the_ending": 1, "outer_planes_before_relaxing": "AlN, AlN at 0.9 Å, AlN at 2.7 Å", "hse06_gap_eV": 5.64, "spin_orbit_coupling_included": false, "bare_ionisation_energy_eV": 6.83, "bare_electron_affinity_eV": 1.18}, "fit": "3 cells of AlN(10-10) on 2 of ZnWO₄(010), with [0001] along [001], in 45.8 Å² and 180 atoms; the film is strained by +0.3% and −1.4% in the plane and +0.4% along its normal", "values": {"valence_offset_eV": 1.83, "conduction_offset_eV": 3.12, "work_of_separation_J_per_m2": 2.12, "shortest_distance_across_A": 1.83, "interface_dipole_eV": 0.47, "alignment": "staggered (type II), with the lower conduction edge in ZnWO₄ and the higher valence edge in AlN"}, "standard_errors": {}, "definitions": {"valence_offset_eV": "The film's valence edge less the substrate's.", "conduction_offset_eV": "The film's conduction edge less the substrate's.", "work_of_separation_J_per_m2": "The energy to part the interface into two relaxed slabs, with the film still strained.", "shortest_distance_across_A": "The shortest distance between an atom of the substrate and one of the film.", "interface_dipole_eV": "How far joining raises the film's levels against the substrate's, from where a common vacuum level puts them."}, "search": ["the learned potential PET-MAD, with D3's dispersion, relaxed 32 placings, and has a work of separation of 2.19 J/m² for this one", "ZnWO₄ ends, before relaxing and in one cell of its face, in O₂, Zn at 0.3 Å, W at 1.1 Å, O₂ at 1.6 Å", "AlN ends, before relaxing and in one cell of its face, in AlN, AlN at 0.9 Å, AlN at 2.7 Å"], "other_endings": [], "bonding": "shortest distance across 1.83 Å (Al–O, the film's atom first); contacts within 1.17 times their covalent radii and 0.7 Å of both atoms' shortest: Al–O 6.6 per nm² at 1.83–1.94 Å, N–Zn 6.6 per nm² at 1.99–2.15 Å, Al–Zn 2.2 per nm² at 2.58 Å", "structure": {"cell_A": [[0.041, 4.908, 0.0], [-9.322, 0.0, 0.0], [0.0, 0.0, 53.76]], "symbols": "O O Zn W O O O O W Zn O O O O Zn W O O O O W Zn O O O O Zn W O O O O W Zn O O O O Zn W O O O O W Zn O O O O Zn W O O O O W Zn O O O O Zn W O O O O W Zn O O O O Zn W O O O O W Zn O O O O Zn W O O O O W Zn O O Al N Al N Al N Al N Al N Al N Al N Al N Al N Al N Al N Al N Al N Al N Al N Al N Al N Al N Al N Al N Al N Al N Al N Al N Al N Al N Al N Al N Al N Al N Al N Al N Al N Al N Al N Al N Al N Al N Al N Al N Al N Al N", "substrate_atoms": 96, "positions_from_the_learned_potential_A": [[-3.43, 4.59, 6.82], [-1.18, 2.78, 6.82], [-4.66, 1.24, 7.36], [-2.31, 3.69, 7.87], [-3.35, 2.19, 8.39], [-1.3, 0.28, 8.39], [-1.3, 2.75, 9.57], [-3.31, 4.62, 9.57], [-2.32, 1.23, 10.04], [0.03, 3.68, 10.79], [-1.13, 0.47, 11.14], [-3.51, 1.98, 11.14], [-3.49, 4.43, 12.52], [-1.11, 2.93, 12.52], [-4.65, 1.23, 12.84], [-2.3, 3.68, 13.63], [-3.33, 2.14, 14.07], [-1.31, 0.32, 14.07], [-1.29, 2.77, 15.27], [-3.31, 4.59, 15.27], [-2.32, 1.23, 15.71], [0.03, 3.68, 16.5], [-1.13, 0.48, 16.82], [-3.51, 1.98, 16.82], [-3.49, 4.43, 18.21], [-1.11, 2.93, 18.21], [-4.65, 1.23, 18.52], [-2.3, 3.68, 19.32], [-3.33, 2.14, 19.76], [-1.31, 0.32, 19.76], [-1.29, 2.77, 20.96], [-3.31, 4.59, 20.96], [-2.32, 1.23, 21.4], [0.03, 3.68, 22.19], [-1.13, 0.48, 22.51], [-3.51, 1.98, 22.51], [-3.48, 4.41, 23.93], [-1.12, 2.91, 23.95], [-4.62, 1.24, 24.16], [-2.34, 3.64, 25.05], [-3.27, 2.08, 25.5], [-1.24, 0.28, 25.38], [-1.11, 2.74, 26.7], [-3.15, 4.46, 26.75], [-2.02, 1.15, 26.99], [-8.98, 3.56, 27.96], [-0.87, 0.41, 28.08], [-3.11, 1.69, 28.38], [-8.09, 4.59, 6.82], [-5.84, 2.78, 6.82], [0.0, 1.24, 7.36], [-6.97, 3.69, 7.87], [-8.01, 2.19, 8.39], [-5.96, 0.28, 8.39], [-5.96, 2.75, 9.57], [-7.97, 4.62, 9.57], [-6.98, 1.23, 10.04], [-4.63, 3.68, 10.79], [-5.79, 0.47, 11.14], [-8.18, 1.98, 11.14], [-8.15, 4.43, 12.52], [-5.77, 2.93, 12.52], [0.01, 1.23, 12.84], [-6.96, 3.68, 13.63], [-7.99, 2.14, 14.07], [-5.97, 0.32, 14.07], [-5.95, 2.77, 15.27], [-7.97, 4.59, 15.27], [-6.98, 1.23, 15.71], [-4.63, 3.68, 16.5], [-5.79, 0.48, 16.82], [-8.17, 1.98, 16.82], [-8.15, 4.43, 18.21], [-5.77, 2.93, 18.21], [0.01, 1.23, 18.52], [-6.96, 3.68, 19.32], [-7.99, 2.14, 19.76], [-5.97, 0.32, 19.76], [-5.95, 2.77, 20.96], [-7.97, 4.59, 20.96], [-6.98, 1.23, 21.4], [-4.63, 3.68, 22.19], [-5.79, 0.48, 22.51], [-8.17, 1.98, 22.51], [-8.14, 4.43, 23.89], [-5.73, 2.95, 23.92], [-9.28, 1.24, 24.13], [-6.97, 3.67, 25.01], [-7.96, 2.12, 25.42], [-5.9, 0.34, 25.42], [-5.89, 2.8, 26.6], [-7.8, 4.52, 26.65], [-6.77, 1.24, 26.98], [-4.02, 3.64, 28.42], [-5.58, 0.8, 28.24], [-8.06, 1.7, 28.22], [-4.05, 3.18, 46.74], [-4.06, 1.43, 46.94], [-2.51, 0.87, 46.16], [-2.49, 3.89, 46.09], [-2.49, 3.29, 44.25], [-2.51, 1.42, 44.29], [-0.96, 0.86, 43.4], [-0.93, 3.88, 43.39], [-4.04, 3.31, 41.6], [-4.06, 1.42, 41.59], [-2.51, 0.85, 40.69], [-2.49, 3.87, 40.7], [-2.49, 3.31, 38.9], [-2.51, 1.42, 38.9], [-0.96, 0.85, 38.0], [-0.93, 3.87, 38.0], [-4.04, 3.31, 36.2], [-4.06, 1.42, 36.2], [-2.51, 0.85, 35.3], [-2.49, 3.87, 35.3], [-2.46, 3.31, 33.52], [-2.49, 1.42, 33.51], [-0.95, 0.87, 32.56], [-0.93, 3.89, 32.57], [-4.04, 3.29, 30.96], [-4.09, 1.41, 30.93], [-2.58, 0.88, 30.0], [-2.59, 3.95, 29.98], [-7.15, 3.18, 46.74], [-7.17, 1.43, 46.94], [-5.62, 0.87, 46.16], [-5.6, 3.89, 46.09], [-5.6, 3.29, 44.25], [-5.62, 1.42, 44.29], [-4.06, 0.86, 43.4], [-4.04, 3.88, 43.39], [-7.15, 3.31, 41.6], [-7.17, 1.42, 41.59], [-5.62, 0.85, 40.69], [-5.59, 3.87, 40.7], [-5.6, 3.31, 38.9], [-5.61, 1.42, 38.9], [-4.06, 0.85, 38.0], [-4.04, 3.87, 38.0], [-7.15, 3.31, 36.2], [-7.17, 1.42, 36.2], [-5.62, 0.85, 35.3], [-5.59, 3.87, 35.3], [-5.62, 3.3, 33.52], [-5.64, 1.41, 33.53], [-4.07, 0.83, 32.69], [-4.04, 3.87, 32.72], [-7.12, 3.28, 30.71], [-7.17, 1.39, 30.8], [-5.59, 0.74, 30.06], [-5.49, 3.79, 29.97], [-0.94, 3.18, 46.74], [-0.96, 1.43, 46.94], [-8.72, 0.87, 46.16], [-8.71, 3.89, 46.09], [-8.71, 3.29, 44.25], [-8.72, 1.42, 44.29], [-7.17, 0.86, 43.4], [-7.15, 3.88, 43.39], [-0.94, 3.31, 41.6], [-0.95, 1.42, 41.59], [-8.72, 0.85, 40.69], [-8.7, 3.87, 40.7], [-8.7, 3.31, 38.9], [-8.72, 1.42, 38.9], [-7.17, 0.85, 38.0], [-7.15, 3.87, 38.0], [-0.94, 3.31, 36.2], [-0.95, 1.42, 36.2], [-8.72, 0.85, 35.3], [-8.7, 3.87, 35.3], [-8.7, 3.31, 33.47], [-8.73, 1.42, 33.5], [-7.18, 0.84, 32.6], [-7.15, 3.86, 32.56], [-0.97, 3.37, 30.72], [-0.95, 1.47, 30.74], [-8.72, 0.87, 29.84], [-8.69, 3.91, 29.88]], "relaxed_positions_A": [[-3.43, 4.59, 6.82], [-1.18, 2.78, 6.82], [-4.66, 1.24, 7.36], [-2.31, 3.69, 7.87], [-3.35, 2.19, 8.39], [-1.3, 0.28, 8.39], [-1.3, 2.75, 9.57], [-3.31, 4.62, 9.57], [-2.32, 1.23, 10.04], [0.03, 3.68, 10.79], [-1.13, 0.47, 11.14], [-3.51, 1.98, 11.14], [-3.49, 4.43, 12.52], [-1.11, 2.93, 12.52], [-4.65, 1.23, 12.84], [-2.3, 3.68, 13.63], [-3.33, 2.14, 14.07], [-1.31, 0.32, 14.07], [-1.29, 2.77, 15.27], [-3.31, 4.59, 15.27], [-2.32, 1.23, 15.71], [0.03, 3.68, 16.5], [-1.13, 0.48, 16.82], [-3.51, 1.98, 16.82], [-3.49, 4.43, 18.21], [-1.11, 2.93, 18.21], [-4.65, 1.23, 18.52], [-2.3, 3.68, 19.32], [-3.33, 2.14, 19.76], [-1.31, 0.32, 19.76], [-1.29, 2.77, 20.96], [-3.31, 4.59, 20.96], [-2.32, 1.23, 21.4], [0.03, 3.68, 22.19], [-1.13, 0.48, 22.51], [-3.51, 1.98, 22.51], [-3.48, 4.42, 23.92], [-1.12, 2.91, 23.92], [-4.62, 1.25, 24.21], [-2.33, 3.65, 25.04], [-3.28, 2.09, 25.5], [-1.26, 0.28, 25.38], [-1.14, 2.75, 26.67], [-3.18, 4.49, 26.72], [-2.06, 1.15, 27.01], [-9.01, 3.57, 27.96], [-0.89, 0.41, 28.07], [-3.12, 1.71, 28.39], [-8.09, 4.59, 6.82], [-5.84, 2.78, 6.82], [0.0, 1.24, 7.36], [-6.97, 3.69, 7.87], [-8.01, 2.19, 8.39], [-5.96, 0.28, 8.39], [-5.96, 2.75, 9.57], [-7.97, 4.62, 9.57], [-6.98, 1.23, 10.04], [-4.63, 3.68, 10.79], [-5.79, 0.47, 11.14], [-8.18, 1.98, 11.14], [-8.15, 4.43, 12.52], [-5.77, 2.93, 12.52], [0.01, 1.23, 12.84], [-6.96, 3.68, 13.63], [-7.99, 2.14, 14.07], [-5.97, 0.32, 14.07], [-5.95, 2.77, 15.27], [-7.97, 4.59, 15.27], [-6.98, 1.23, 15.71], [-4.63, 3.68, 16.5], [-5.79, 0.48, 16.82], [-8.17, 1.98, 16.82], [-8.15, 4.43, 18.21], [-5.77, 2.93, 18.21], [0.01, 1.23, 18.52], [-6.96, 3.68, 19.32], [-7.99, 2.14, 19.76], [-5.97, 0.32, 19.76], [-5.95, 2.77, 20.96], [-7.97, 4.59, 20.96], [-6.98, 1.23, 21.4], [-4.63, 3.68, 22.19], [-5.79, 0.48, 22.51], [-8.17, 1.98, 22.51], [-8.13, 4.44, 23.89], [-5.74, 2.94, 23.9], [-9.28, 1.24, 24.18], [-6.96, 3.67, 25.01], [-7.97, 2.14, 25.43], [-5.91, 0.34, 25.44], [-5.91, 2.8, 26.6], [-7.82, 4.53, 26.65], [-6.8, 1.25, 27.0], [-4.04, 3.65, 28.42], [-5.61, 0.83, 28.25], [-8.1, 1.7, 28.23], [-4.06, 3.2, 46.77], [-4.08, 1.45, 46.97], [-2.53, 0.89, 46.19], [-2.51, 3.91, 46.12], [-2.51, 3.31, 44.28], [-2.52, 1.43, 44.32], [-0.97, 0.88, 43.43], [-0.95, 3.9, 43.42], [-4.06, 3.32, 41.63], [-4.08, 1.43, 41.62], [-2.53, 0.87, 40.72], [-2.5, 3.89, 40.73], [-2.5, 3.32, 38.93], [-2.52, 1.43, 38.93], [-0.97, 0.87, 38.03], [-0.95, 3.89, 38.03], [-4.06, 3.32, 36.23], [-4.08, 1.43, 36.23], [-2.53, 0.87, 35.33], [-2.5, 3.89, 35.33], [-2.48, 3.33, 33.55], [-2.5, 1.44, 33.54], [-0.96, 0.89, 32.6], [-0.95, 3.9, 32.59], [-4.05, 3.3, 30.98], [-4.1, 1.43, 30.94], [-2.59, 0.89, 30.03], [-2.6, 3.96, 29.98], [-7.17, 3.2, 46.77], [-7.19, 1.45, 46.97], [-5.63, 0.89, 46.19], [-5.61, 3.91, 46.12], [-5.61, 3.31, 44.28], [-5.63, 1.43, 44.32], [-4.08, 0.88, 43.43], [-4.06, 3.9, 43.42], [-7.17, 3.32, 41.63], [-7.18, 1.43, 41.62], [-5.63, 0.87, 40.72], [-5.61, 3.89, 40.73], [-5.61, 3.32, 38.93], [-5.63, 1.43, 38.93], [-4.08, 0.87, 38.03], [-4.06, 3.89, 38.03], [-7.17, 3.32, 36.23], [-7.18, 1.43, 36.23], [-5.63, 0.87, 35.33], [-5.61, 3.89, 35.33], [-5.64, 3.32, 33.55], [-5.65, 1.43, 33.55], [-4.08, 0.85, 32.71], [-4.06, 3.89, 32.73], [-7.14, 3.3, 30.74], [-7.18, 1.41, 30.81], [-5.61, 0.75, 30.08], [-5.5, 3.81, 29.97], [-0.95, 3.2, 46.77], [-0.97, 1.45, 46.97], [-8.74, 0.89, 46.19], [-8.72, 3.91, 46.12], [-8.72, 3.31, 44.28], [-8.74, 1.43, 44.32], [-7.19, 0.88, 43.43], [-7.16, 3.9, 43.42], [-0.95, 3.32, 41.63], [-0.97, 1.43, 41.62], [-8.74, 0.87, 40.72], [-8.72, 3.89, 40.73], [-8.72, 3.32, 38.93], [-8.74, 1.43, 38.93], [-7.19, 0.87, 38.03], [-7.16, 3.89, 38.03], [-0.95, 3.32, 36.23], [-0.97, 1.43, 36.23], [-8.74, 0.87, 35.33], [-8.72, 3.89, 35.33], [-8.72, 3.33, 33.5], [-8.74, 1.44, 33.52], [-7.2, 0.86, 32.62], [-7.16, 3.87, 32.58], [-0.98, 3.38, 30.74], [-0.97, 1.49, 30.76], [-8.73, 0.89, 29.87], [-8.71, 3.93, 29.89]], "largest_force_eV_per_A": 0.063}, "notes_on_the_results": {"known_limit": "The crystals have begun to react or mix, which the values include, where atoms have lost at least half of their shortest bonds to their own crystal and are bonded to the other: 1 O of ZnWO₄ (from Zn to Al)."}, "run_times": ["structure search with the learned potential PET-MAD and D3 (180 atoms): 388 s on 16 vCPUs (AMD EPYC).", "r²SCAN+rVV10 potentials and edges of a bulk crystal in our DFT code, 2 runs (4 to 12 atoms): 4 to 11 s each on 16 vCPUs (AMD EPYC, Intel Xeon).", "HSE06 band edges of a bulk crystal in our DFT code, 2 runs (4 to 12 atoms): 8 to 9 s each on 16 vCPUs (AMD EPYC, Intel Xeon).", "r²SCAN+rVV10 relaxation of a slab in our DFT code, 3 runs (84 to 180 atoms): 74 to 558 s each on 16 vCPUs (AMD EPYC, Intel Xeon).", "r²SCAN+rVV10 single point of a slab in our DFT code, 3 runs (84 to 180 atoms): 13 to 122 s each on 16 vCPUs (AMD EPYC)."]}